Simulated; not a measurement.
{"title": "Br dissolved in Mo, between its sites and at its vacancies", "series": ["Br in elemental metals, at vacancies", "Br in elemental metals, between the sites", "Light impurities in Mo, at vacancies", "Light impurities in Mo, between the sites"], "method": "Plane-wave PAW DFT in VASP 6.6.1, in a neutral periodic cell of the ideal crystal, of fixed size, with no spin–orbit coupling. The supercells have no spin, though PBEsol tested the guest's main structures for a moment. The learned potentials PET-OMat-S 1.0 and PET-MAD-S 1.6 proposed structures and shaped the optimiser's steps, and give none of the values. r²SCAN relaxed them with quicker settings: a coarse 2×2×2 k-mesh, a smearing of 0.2 eV, a cutoff of 400 eV, and softer PAW datasets, some with fewer semicore shells. Those also gave the guest's force constants, by central differences with the host held still. Its final energies are single points at 500 eV, with the recommended or harder datasets, on a 5×5×5 mesh in the coarse mesh's density (Harris's energy), extrapolated from a smearing of 0.1 eV to none. For those each structure was given any symmetry that it had within 0.1 Å, and stretched to those datasets' lattice, which was relaxed at 800 eV. r²SCAN+rVV10, PBEsol and RPBE gave single points at those structures on the coarse mesh, stretched to each one's own lattice (for r²SCAN+rVV10 only to first order, by the pressure), and take r²SCAN's correction for the mesh and its force constants. Each relaxed its own gases and elements.", "search": "Each potential relaxed the guest from starts all over the crystal and within 2.8 Å of each vacancy, and shook the lowest forms. r²SCAN screened the unlike low ones by single points, and relaxed the likeliest. A lower form can be missed, and the guest meets no other defect or guest. Twenty random cases were searched again, harder and from another seed but with the same potentials. They gave no lower interstitial, and one trap that was 0.04 eV lower. ", "definitions": "A solution energy is that of putting one guest atom in the crystal, in the lowest form found, and is positive where that costs energy. It's static unless it has the zero-point energies, of the guest and the gas alone. At a vacancy the guest may take the empty site or lie beside it, and the removed atom joins the host. A binding energy is that gained when an interstitial guest meets a vacancy that is already there. A solubility is the guests per host atom in equilibrium with 1 bar of each named gas, for an ideal gas and guests that don't meet. Above about −2 it only says how far the guest's activity must fall for the solution to be dilute, and any compound that the guest forms with the host would cap it. Values at a temperature count the guest's own harmonic vibrations and its equivalent places, but not the host's vibrations, expansion, melting or changes of phase, which can be worth a decade or two. A relaxation volume is the defect's swelling of the crystal at a fixed shape: the rise in the cell's pressure times its volume, over the bulk modulus for an even scaling of the perfect crystal. A free crystal's can differ much where the crystal is anisotropic or its atoms shift under pressure, and a small one even in sign. The strain energy is roughly what the even swelling would release, and hasn't been taken off.", "known_errors": "We found no sound measurement for this sort of guest and host, so these values are unchecked. In tests, a still finer mesh moved solution and binding energies by up to 0.07 eV (6%) in eight cases, harder datasets at 600 eV by up to 0.04 eV (1%) in six, and a self-consistent density moved five solution energies by up to 0.03 eV (1%). Seventeen metals' vacancies were within 3% of a second program's. The fine mesh's own correction can be 0.6 eV (20 to 60%), so the other methods, which borrow it, aren't wholly independent. The cell's size wasn't tested. Relaxation volumes come from the coarse mesh, and were up to 12% off for five interstitials, and probably about 20% for copper's vacancy, though one doubtful test gave 50%.", "doubts": ["Some of these results are doubtful; see the notes after them."], "host": {"name": "Mo", "structure": "body-centred cubic", "space_group": "Im-3m (229)", "r²SCAN lattice constants, Å": [3.156, 3.156, 3.156], "r²SCAN bulk modulus, under a uniform stretch with no relaxation, GPa": 270, "supercell": "108 sites, about 13 Å or more from their images"}, "forms": {"as an interstitial": {"solution energy, eV": {"from Br₂ gas": {"static": {"r²SCAN": 8.63, "r²SCAN+rVV10": 8.55, "PBEsol": 8.04, "RPBE": 8.5}, "with zero-point energies": {"r²SCAN": 8.67, "r²SCAN+rVV10": 8.59, "PBEsol": 8.08, "RPBE": 8.54}}, "from HBr, leaving H₂": {"static": {"r²SCAN": 9.17, "r²SCAN+rVV10": 9.08, "PBEsol": 8.57, "RPBE": 8.97}, "with zero-point energies": {"r²SCAN": 9.19, "r²SCAN+rVV10": 9.11, "PBEsol": 8.59, "RPBE": 9.0}}}, "agreement": "r²SCAN, r²SCAN+rVV10, PBEsol and RPBE put the static solution energy from Br₂ gas from 8.04 to 8.63 eV, a spread of 7% of r²SCAN's value.", "log₁₀ of the solubility in this form": {"under Br₂": {"100 °C": {"r²SCAN": -121.0, "r²SCAN+rVV10": -120.0, "PBEsol": -113.1, "RPBE": -119.3}, "400 °C": {"r²SCAN": -68.8, "r²SCAN+rVV10": -68.3, "PBEsol": -64.5, "RPBE": -67.9}, "800 °C": {"r²SCAN": -44.6, "r²SCAN+rVV10": -44.2, "PBEsol": -41.9, "RPBE": -44.0}}, "under HBr and H₂": {"100 °C": {"r²SCAN": -128.7, "r²SCAN+rVV10": -127.6, "PBEsol": -120.7, "RPBE": -126.2}, "400 °C": {"r²SCAN": -73.3, "r²SCAN+rVV10": -72.7, "PBEsol": -68.9, "RPBE": -71.9}, "800 °C": {"r²SCAN": -47.5, "r²SCAN+rVV10": -47.1, "PBEsol": -44.8, "RPBE": -46.7}}}, "r²SCAN's lowest form": {"form": "The guest lies 1.36 Å from the nearest site, which is one of Mo. Site with no atom of its own within 0.7 Å: Mo (1.4 Å from the guest). An atom of Mo (2.2 Å from the guest) lies off the sites, or shares one.", "guest's nearest atoms' distances, Å": {"Mo": [2.24, 2.28, 2.28, 2.52, 2.52]}, "guest's Bader charge, e": -0.78, "guest's Bader volume, Å³": 15.2, "quanta of the guest's vibrations, meV": [18, 40, 42], "relaxation volume, Å³": 24.8, "strain energy of the fixed cell, eV": 0.31, "atoms around the guest (x y z from it, Å)": "Mo -1.59 0.00 -1.59; Mo 0.75 -2.01 0.75; Mo 0.75 2.01 0.75; Mo -0.95 0.00 2.34; Mo 2.34 0.00 -0.95; Mo -2.54 1.61 0.61; Mo -2.54 -1.61 0.61; Mo 0.61 1.61 -2.54; Mo 0.61 -1.61 -2.54; Mo 2.23 0.00 2.23; Mo -1.00 -3.19 -1.00; Mo -1.00 3.19 -1.00"}, "other low forms": [{"static energy over that form, eV": {"r²SCAN": 0.03, "r²SCAN+rVV10": 0.04, "PBEsol": 0.11, "RPBE": 0.08}, "in r²SCAN": {"form": "The guest lies 1.76 Å from the nearest site, which is one of Mo.", "guest's nearest atoms' distances, Å": {"Mo": [2.28, 2.28, 2.28, 2.28, 2.85, 2.85, 2.85, 2.85]}, "guest's Bader charge, e": -0.77, "guest's Bader volume, Å³": 15.0, "quanta of the guest's vibrations, meV": [27, 39, 39], "relaxation volume, Å³": 25.2, "strain energy of the fixed cell, eV": 0.31, "atoms around the guest (x y z from it, Å)": "Mo 0.00 -2.05 -0.99; Mo -2.05 0.00 0.99; Mo 0.00 2.05 -0.99; Mo 2.05 0.00 0.99; Mo 0.00 1.60 2.36; Mo 0.00 -1.60 2.36; Mo 1.60 0.00 -2.36; Mo -1.60 0.00 -2.36"}}]}, "at a vacancy": {"lone vacancy's formation energy, eV": {"r²SCAN": 3.09, "r²SCAN+rVV10": 3.22, "PBEsol": 2.96, "RPBE": 2.77}, "solution energy, with the making of the vacancy, eV": {"from Br₂ gas": {"static": {"r²SCAN": 3.49, "r²SCAN+rVV10": 3.28, "PBEsol": 2.67, "RPBE": 3.51}, "with zero-point energies": {"r²SCAN": 3.49, "r²SCAN+rVV10": 3.29, "PBEsol": 2.68, "RPBE": 3.51}}, "from HBr, leaving H₂": {"static": {"r²SCAN": 4.03, "r²SCAN+rVV10": 3.81, "PBEsol": 3.2, "RPBE": 3.98}, "with zero-point energies": {"r²SCAN": 4.02, "r²SCAN+rVV10": 3.8, "PBEsol": 3.19, "RPBE": 3.97}}}, "binding energy, eV": {"static": {"r²SCAN": 8.23, "r²SCAN+rVV10": 8.49, "PBEsol": 8.33, "RPBE": 7.76}, "with zero-point energies": {"r²SCAN": 8.26, "r²SCAN+rVV10": 8.53, "PBEsol": 8.37, "RPBE": 7.79}}, "agreement": "r²SCAN, r²SCAN+rVV10, PBEsol and RPBE put the static binding energy from 7.76 to 8.49 eV, a spread of 9% of r²SCAN's value.", "log₁₀ of the vacancies per host atom that would trap half of the guests": {"100 °C": {"r²SCAN": -111.4, "r²SCAN+rVV10": -115.0, "PBEsol": -112.9, "RPBE": -105.2}, "400 °C": {"r²SCAN": -61.8, "r²SCAN+rVV10": -63.8, "PBEsol": -62.7, "RPBE": -58.4}, "800 °C": {"r²SCAN": -38.8, "r²SCAN+rVV10": -40.1, "PBEsol": -39.4, "RPBE": -36.7}}, "log₁₀ of the solubility in this form, with vacancies in equilibrium": {"under Br₂": {"100 °C": {"r²SCAN": -51.3, "r²SCAN+rVV10": -48.5, "PBEsol": -40.3, "RPBE": -51.6}, "400 °C": {"r²SCAN": -30.1, "r²SCAN+rVV10": -28.6, "PBEsol": -24.0, "RPBE": -30.3}, "800 °C": {"r²SCAN": -20.2, "r²SCAN+rVV10": -19.3, "PBEsol": -16.4, "RPBE": -20.3}}, "under HBr and H₂": {"100 °C": {"r²SCAN": -59.0, "r²SCAN+rVV10": -56.1, "PBEsol": -47.8, "RPBE": -58.4}, "400 °C": {"r²SCAN": -34.6, "r²SCAN+rVV10": -33.0, "PBEsol": -28.4, "RPBE": -34.3}, "800 °C": {"r²SCAN": -23.2, "r²SCAN+rVV10": -22.2, "PBEsol": -19.3, "RPBE": -23.0}}}, "in r²SCAN": {"form": "The guest is on a site of Mo, 0.0 Å from its centre.", "guest's nearest atoms' distances, Å": {"Mo": [2.75, 2.75, 2.75, 2.75, 2.75, 2.75, 2.75, 2.75, 3.21, 3.21, 3.21, 3.21, 3.21, 3.21]}, "guest's Bader charge, e": -0.71, "guest's Bader volume, Å³": 17.3, "quanta of the guest's vibrations, meV": [11, 11, 11], "relaxation volume, Å³": 1.0, "strain energy of the fixed cell, eV": 0.0, "atoms around the guest (x y z from it, Å)": "Mo 1.59 -1.59 1.59; Mo -1.59 -1.59 -1.59; Mo -1.59 1.59 1.59; Mo -1.59 -1.59 1.59; Mo 1.59 1.59 -1.59; Mo 1.59 -1.59 -1.59; Mo 1.59 1.59 1.59; Mo -1.59 1.59 -1.59; Mo 0.00 -3.21 0.00; Mo 0.00 0.00 3.21; Mo -3.21 0.00 0.00; Mo 3.21 0.00 0.00; Mo 0.00 3.21 0.00; Mo 0.00 0.00 -3.21"}}}, "notes_on_the_results": {"doubts": ["The fixed cell holds 0.31 eV of strain with the lowest interstitial, and in a larger one its energy would probably be lower by half of that or more."]}, "run_times": ["a perfect crystal, relaxed in r²SCAN in VASP, 3 runs (1 atoms): 62 to 124 s each on 32 vCPUs (AMD EPYC).", "a perfect crystal, relaxed in PBEsol in VASP, 2 runs (1 atoms): 40 to 48 s each on 32 vCPUs (AMD EPYC).", "a perfect crystal, relaxed in RPBE in VASP, 2 runs (1 atoms): 36 to 49 s each on 32 vCPUs (AMD EPYC).", "a perfect crystal, relaxed in r²SCAN+rVV10 in VASP, 2 runs (1 atoms): 50 to 160 s each on 32 vCPUs (AMD EPYC).", "a reference gas, relaxed in r²SCAN in VASP, with its vibrations, 3 runs (2 atoms): 171 to 225 s each on 16 vCPUs (AMD EPYC).", "a reference gas, relaxed in PBEsol in VASP, with its vibrations, 3 runs (2 atoms): 78 to 195 s each on 16 vCPUs (AMD EPYC).", "a reference gas, relaxed in RPBE in VASP, with its vibrations, 3 runs (2 atoms): 80 to 177 s each on 16 vCPUs (AMD EPYC).", "a reference gas, relaxed in r²SCAN+rVV10 in VASP, with its vibrations, 3 runs (2 atoms): 389 to 766 s each on 16 vCPUs (AMD EPYC).", "single points in r²SCAN and r²SCAN+rVV10 in VASP, with Bader charges by critic2, and r²SCAN's levels on the fine mesh, 6 runs (107 to 109 atoms): 3,731 to 11,939 s each on 32 vCPUs (AMD EPYC, Intel Xeon).", "a PBEsol single point in VASP, on the coarse mesh, 6 runs (107 to 109 atoms): 1,063 to 1,900 s each on 16 vCPUs (AMD EPYC, Intel Xeon).", "a RPBE single point in VASP, on the coarse mesh, 6 runs (107 to 109 atoms): 1,213 to 2,016 s each on 16 vCPUs (AMD EPYC, Intel Xeon).", "a search for forms and paths with the learned potential PET-OMat-S 1.0, which only proposes structures (109 atoms): 911 s on 8 vCPUs (AMD EPYC).", "a search for forms and paths with the learned potential PET-MAD-S 1.6, which only proposes structures (109 atoms): 544 s on 8 vCPUs (AMD EPYC).", "the choice of the next runs, with any further paths from the learned potential PET-OMat-S 1.0, 3 runs: 2 to 3 s each on 4 vCPUs (AMD EPYC).", "a r²SCAN single point in VASP, to screen a proposed structure, 7 runs (107 to 109 atoms): 1,168 to 1,774 s each on 16 vCPUs (AMD EPYC, Intel Xeon).", "a r²SCAN relaxation in VASP, with the guest's force constants, 3 runs (108 to 109 atoms): 2,584 to 5,045 s each on 32 vCPUs (AMD EPYC, Intel Xeon).", "a r²SCAN search for a saddle in VASP, with the guest's force constants and a descent to its ends (109 atoms): 9,648 s on 32 vCPUs (AMD EPYC).", "PBEsol single points in VASP, with and without spin, 3 runs (108 to 109 atoms): 2,596 to 3,688 s each on 16 vCPUs (AMD EPYC).", "a search for single sites' forms with the learned potential PET-MAD-S 1.6, which only proposes structures (107 atoms): 190 s on 4 vCPUs (AMD EPYC).", "a search for single sites' forms with the learned potential PET-OMat-S 1.0, which only proposes structures (107 atoms): 145 s on 4 vCPUs (AMD EPYC).", "a r²SCAN relaxation in VASP (107 atoms): 2,595 s on 32 vCPUs (AMD EPYC).", "a search for the guest's forms at a vacancy with the learned potential PET-OMat-S 1.0, which only proposes structures (108 atoms): 118 s on 8 vCPUs (AMD EPYC).", "a search for the guest's forms at a vacancy with the learned potential PET-MAD-S 1.6, which only proposes structures (108 atoms): 283 s on 8 vCPUs (AMD EPYC)."]}